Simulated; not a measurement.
{"material": "P4/nmm BiOI(001) on F-43m CdTe(100)", "family": "junctions of semiconductors and insulators", "design": {"substrate": "CdTe", "film": "BiOI", "fit": 1}, "method": "One abrupt interface between two stoichiometric slabs in vacuum, at 0 K, with the film strained to the substrate. Indices are on the axes of each space group's standard setting. Each crystal was relaxed beforehand in r²SCAN+rVV10 in VASP. The learned potential PET-MAD ranked its faces and endings, and with D3 chose the arrangement, and but for magnetic metals and some other magnets set the film's thinning and inner displacements and each slab's far face, which DFT holds as they are. r²SCAN+rVV10 in our DFT code (PAW, 480 eV, dipole correction) relaxed up to 6 Å on each side of the interface, and the same atoms of each slab alone, for up to three pairs of endings. The values are those of the pair with the highest work of separation less the cost of its two cuts, which is the potential's less what the bare slabs gain in DFT. Band edges are those of the unstrained bulk crystals in HSE06, plus any spin–orbit shift, lined up by the atoms' potentials in each slab's middle, and followed to the interface along any field there. The spin–orbit shifts of BiOI are HSE06's own, on that build. They're how far the whole zone's edges move, against the mean potential, when the coupling is turned on. The spin–orbit shifts of CdTe are from r²SCAN in VASP.", "check_against_measurements": {"summary": "The valence offsets were compared with published measurements on 103 pairs, whatever face was measured, and the conduction offsets on 40, many of them derived from measured gaps. They were 0.91 and 0.93 eV off (root mean square). Half of the valence offsets were within 0.38 eV, but 19 missed by over 1 eV, and the worst by 3.9 eV. Sorted afterwards, those with a face that is said to be made neutral by a partly filled plane, or with a warning of a field, did no better than predicting no change, and those with a gap of over 6 eV were about 1.2 eV off. The work and the dipole are unchecked. About a fifth of the library was added after this comparison: most of its magnets, ordered alloys and semimetals, every crystal of over 24 atoms, and those with Pr, Nd or a noble gas.", "properties": {"valence offset": {"bar": "missed, with a mean error in a change of 0.92 eV, against a bar of 0.35 and 1.76 for predicting no change", "least_change_taken_as_resolved": "0.95 eV"}, "conduction offset": {"bar": "missed, with a mean error in a change of 0.70 eV, against a bar of 0.35 and 1.42 for predicting no change", "least_change_taken_as_resolved": "0.95 eV"}}}, "known_limit": "Our DFT code often warns that a k-mesh, which is shifted off Γ, lacks the crystal's symmetry. For 107 bulk crystals with that warning, the HSE06 gaps were within 0.1 eV of VASP's. Its effect on the slabs is untested.", "warnings": ["Nothing tests how far the two crystals would react in time, or whether this interface could be grown. Other faces, endings or oxygen contents can give very different values."], "caution": "Some of these results are doubtful; see the notes after them.", "substrate": {"formula": "CdTe", "space_group": "F-43m", "lattice_lengths_A": [6.527, 6.527, 6.527], "face": "(100)", "cells_in_the_ending": 2, "outer_planes_before_relaxing": "Cd, Te₂ at 1.6 Å", "on_the_relaxed_bare_face": "each element's outermost atom lies at a depth of 0.0 Å for Cd and 0.0 Å for Te", "hse06_gap_eV": 1.29, "r2scan_rvv10_gap_without_spin_orbit_coupling_eV": 1.17, "spin_orbit_coupling_included": true, "bare_ionisation_energy_eV": 5.3, "bare_electron_affinity_eV": 4.01}, "film": {"formula": "BiOI", "space_group": "P4/nmm", "lattice_lengths_A": [3.995, 3.995, 9.234], "face": "(001)", "cells_in_the_ending": 1, "outer_planes_before_relaxing": "I, Bi at 1.8 Å", "on_the_relaxed_bare_face": "each element's outermost atom lies at a depth of 0.0 Å for I, 1.8 Å for Bi and 3.0 Å for O", "note": "The lattice lengths are the unstrained crystal's, and the bare levels the strained film's.", "hse06_gap_eV": 1.89, "r2scan_rvv10_gap_without_spin_orbit_coupling_eV": 1.91, "spin_orbit_coupling_included": true, "bare_ionisation_energy_eV": 6.97, "bare_electron_affinity_eV": 5.08}, "fit": "5 cells of BiOI(001) on 4 of CdTe(100), with [2-10] along [01-1], in 85.2 Å² and 116 atoms; the film is strained by +3.3% and +3.3% in the plane and −3.1% along its normal", "values": {"valence_offset_eV": null, "conduction_offset_eV": null, "work_of_separation_J_per_m2": 0.19, "shortest_distance_across_A": 3.47, "interface_dipole_eV": null, "alignment": null}, "standard_errors": {}, "definitions": {"valence_offset_eV": "The film's valence edge less the substrate's.", "conduction_offset_eV": "The film's conduction edge less the substrate's.", "work_of_separation_J_per_m2": "The energy to part the interface into two relaxed slabs, with the film still strained.", "shortest_distance_across_A": "The shortest distance between an atom of the substrate and one of the film.", "interface_dipole_eV": "How far joining raises the film's levels against the substrate's, from where a common vacuum level puts them."}, "search": ["the learned potential PET-MAD, with D3's dispersion, relaxed 32 placings of 2 pairs of endings, and has a work of separation of 0.24 J/m² for this one", "CdTe(100) is made neutral by a partly filled outer plane, and ends, before relaxing and in 2 cells of its face, in Cd, Te₂ at 1.6 Å", "BiOI ends, before relaxing and in one cell of its face, in I, Bi at 1.8 Å"], "other_endings": null, "bonding": "shortest distance across 3.47 Å (I–Cd, the film's atom first); contacts within 1.17 times their covalent radii and 0.7 Å of both atoms' shortest: none", "structure": {"cell_A": [[0.0, 9.23, 0.0], [-9.23, 0.0, 0.0], [0.0, 0.0, 51.2]], "symbols": "Cd Te Te Cd Cd Te Te Cd Cd Te Te Cd Cd Te Te Cd Cd Te Te Cd Cd Te Te Cd Cd Te Te Cd Cd Te Te Cd Cd Te Te Cd Cd Te Te Cd Cd Te Te Cd Cd Te Te Cd Cd Te Te Cd Cd Te Te Cd I Bi O O Bi I I Bi O O Bi I I Bi O O Bi I I Bi O O Bi I I Bi O O Bi I I Bi O O Bi I I Bi O O Bi I I Bi O O Bi I I Bi O O Bi I I Bi O O Bi I", "substrate_atoms": 56, "positions_from_the_learned_potential_A": [[-6.93, 2.3, 6.53], [-0.32, 2.31, 6.56], [-8.91, 6.92, 6.56], [-4.61, 4.62, 8.24], [-9.23, 4.62, 8.24], [-6.92, 4.6, 9.89], [-2.31, 4.63, 9.89], [-2.31, 6.92, 11.52], [-2.31, 2.31, 11.52], [0.0, 2.31, 13.15], [-0.0, 6.92, 13.15], [-0.0, 0.0, 14.78], [0.0, 4.62, 14.78], [-6.92, 4.62, 16.41], [-2.31, 4.62, 16.41], [-2.31, 6.92, 18.04], [-2.31, 2.31, 18.04], [-0.0, 2.31, 19.67], [-0.0, 6.92, 19.67], [-0.0, 0.0, 21.31], [0.0, 4.62, 21.31], [-6.93, 4.59, 22.9], [-2.3, 4.62, 22.92], [-6.94, 2.3, 24.6], [-6.9, 6.92, 24.51], [-0.02, 1.91, 26.24], [-9.18, 7.15, 26.16], [-9.1, 4.54, 26.71], [-2.31, 6.92, 6.53], [-4.94, 6.93, 6.56], [-4.3, 2.31, 6.56], [-9.23, 0.0, 8.24], [-4.62, 0.0, 8.24], [-2.31, 9.22, 9.89], [-6.92, 0.01, 9.89], [-6.92, 2.31, 11.52], [-6.92, 6.92, 11.52], [-4.62, 6.92, 13.15], [-4.62, 2.31, 13.15], [-4.62, 4.62, 14.78], [-4.62, 0.0, 14.78], [-2.31, 0.0, 16.41], [-6.92, 0.0, 16.41], [-6.92, 2.31, 18.04], [-6.92, 6.92, 18.04], [-4.62, 6.92, 19.67], [-4.62, 2.31, 19.67], [-4.62, 4.62, 21.31], [-4.62, 0.0, 21.31], [-2.32, 0.04, 22.91], [-6.92, 0.02, 22.9], [-2.29, 6.95, 24.55], [-2.34, 2.32, 24.63], [-4.61, 6.74, 26.16], [-4.65, 2.73, 26.24], [-4.81, 0.11, 26.76], [-3.43, 8.78, 44.67], [-2.51, 2.33, 42.87], [-4.36, 1.4, 41.71], [-1.59, 0.48, 41.71], [-3.44, 8.79, 40.55], [-2.51, 2.33, 38.77], [-3.44, 8.78, 35.73], [-2.51, 2.33, 33.94], [-4.36, 1.39, 32.76], [-1.58, 0.48, 32.77], [-3.43, 8.78, 31.62], [-2.49, 2.3, 29.79], [-8.97, 1.4, 44.67], [-8.05, 4.17, 42.87], [-0.66, 3.25, 41.71], [-7.13, 2.32, 41.71], [-8.98, 1.4, 40.55], [-8.05, 4.17, 38.77], [-8.97, 1.4, 35.73], [-8.05, 4.17, 33.94], [-0.66, 3.23, 32.76], [-7.12, 2.32, 32.74], [-9.01, 1.4, 31.63], [-8.03, 4.22, 29.71], [-1.58, 5.09, 44.67], [-0.67, 7.86, 42.87], [-2.51, 6.94, 41.71], [-8.97, 6.02, 41.71], [-1.59, 5.1, 40.55], [-0.66, 7.86, 38.77], [-1.59, 5.09, 35.73], [-0.66, 7.86, 33.94], [-2.51, 6.93, 32.78], [-8.96, 6.01, 32.77], [-1.6, 5.11, 31.62], [-0.72, 7.87, 29.86], [-7.12, 6.94, 44.67], [-6.21, 0.48, 42.87], [-8.05, 8.78, 41.71], [-5.28, 7.86, 41.71], [-7.13, 6.94, 40.55], [-6.2, 0.48, 38.77], [-7.13, 6.94, 35.73], [-6.2, 0.48, 33.94], [-8.04, 8.79, 32.76], [-5.29, 7.86, 32.77], [-7.13, 6.95, 31.63], [-6.17, 0.4, 29.65], [-5.27, 3.25, 44.67], [-4.36, 6.02, 42.87], [-6.2, 5.09, 41.71], [-3.43, 4.17, 41.71], [-5.28, 3.25, 40.55], [-4.35, 6.02, 38.77], [-5.28, 3.24, 35.73], [-4.36, 6.02, 33.94], [-6.21, 5.08, 32.76], [-3.44, 4.16, 32.78], [-5.25, 3.26, 31.63], [-4.32, 5.95, 29.88]], "relaxed_positions_A": [[-6.93, 2.3, 6.53], [-0.32, 2.31, 6.56], [-8.91, 6.92, 6.56], [-4.61, 4.62, 8.24], [-9.23, 4.62, 8.24], [-6.92, 4.6, 9.89], [-2.31, 4.63, 9.89], [-2.31, 6.92, 11.52], [-2.31, 2.31, 11.52], [0.0, 2.31, 13.15], [0.0, 6.92, 13.15], [0.0, 0.0, 14.78], [0.0, 4.62, 14.78], [-6.92, 4.62, 16.41], [-2.31, 4.62, 16.41], [-2.31, 6.92, 18.04], [-2.31, 2.31, 18.04], [0.0, 2.31, 19.67], [0.0, 6.92, 19.67], [0.0, 0.0, 21.31], [0.0, 4.62, 21.31], [-6.94, 4.58, 22.92], [-2.29, 4.6, 22.93], [-6.95, 2.3, 24.62], [-6.91, 6.92, 24.49], [-0.02, 1.91, 26.29], [-9.19, 7.2, 26.18], [-9.15, 4.56, 26.52], [-2.31, 6.92, 6.53], [-4.94, 6.93, 6.56], [-4.3, 2.31, 6.56], [-9.23, 0.0, 8.24], [-4.62, 0.0, 8.24], [-2.31, 9.22, 9.89], [-6.92, 0.01, 9.89], [-6.92, 2.31, 11.52], [-6.92, 6.92, 11.52], [-4.62, 6.92, 13.15], [-4.62, 2.31, 13.15], [-4.62, 4.62, 14.78], [-4.62, 0.0, 14.78], [-2.31, 0.0, 16.41], [-6.92, 0.0, 16.41], [-6.92, 2.31, 18.04], [-6.92, 6.92, 18.04], [-4.62, 6.92, 19.67], [-4.62, 2.31, 19.67], [-4.62, 4.62, 21.31], [-4.62, 0.0, 21.31], [-2.32, 0.04, 22.93], [-6.91, 0.03, 22.92], [-2.28, 6.94, 24.53], [-2.33, 2.32, 24.63], [-4.61, 6.66, 26.17], [-4.65, 2.71, 26.29], [-4.71, 0.06, 26.52], [-3.43, 8.78, 44.69], [-2.51, 2.32, 42.89], [-4.35, 1.39, 41.73], [-1.59, 0.47, 41.73], [-3.44, 8.78, 40.57], [-2.51, 2.32, 38.79], [-3.43, 8.78, 35.75], [-2.51, 2.32, 33.96], [-4.36, 1.4, 32.8], [-1.58, 0.48, 32.8], [-3.43, 8.79, 31.64], [-2.49, 2.3, 29.84], [-8.96, 1.39, 44.69], [-8.05, 4.17, 42.89], [-0.66, 3.24, 41.73], [-7.12, 2.32, 41.73], [-8.97, 1.4, 40.57], [-8.04, 4.17, 38.79], [-8.97, 1.39, 35.75], [-8.05, 4.17, 33.96], [-0.66, 3.23, 32.8], [-7.12, 2.32, 32.78], [-8.99, 1.4, 31.64], [-8.03, 4.21, 29.79], [-1.58, 5.09, 44.69], [-0.67, 7.86, 42.89], [-2.51, 6.93, 41.73], [-8.97, 6.01, 41.73], [-1.59, 5.09, 40.57], [-0.66, 7.86, 38.79], [-1.59, 5.09, 35.75], [-0.66, 7.86, 33.96], [-2.51, 6.93, 32.82], [-8.97, 6.01, 32.8], [-1.6, 5.11, 31.64], [-0.72, 7.87, 29.91], [-7.12, 6.93, 44.69], [-6.2, 0.47, 42.89], [-8.05, 8.78, 41.73], [-5.28, 7.86, 41.73], [-7.13, 6.94, 40.57], [-6.2, 0.47, 38.79], [-7.13, 6.93, 35.75], [-6.2, 0.48, 33.96], [-8.04, 8.79, 32.79], [-5.29, 7.86, 32.8], [-7.12, 6.95, 31.65], [-6.19, 0.41, 29.77], [-5.27, 3.24, 44.69], [-4.36, 6.01, 42.89], [-6.2, 5.09, 41.73], [-3.43, 4.16, 41.73], [-5.28, 3.25, 40.57], [-4.35, 6.01, 38.79], [-5.28, 3.24, 35.75], [-4.35, 6.01, 33.96], [-6.2, 5.08, 32.8], [-3.43, 4.15, 32.81], [-5.26, 3.25, 31.64], [-4.32, 5.97, 29.92]], "largest_force_eV_per_A": 0.019}, "notes_on_the_results": {"warnings": ["CdTe's bare levels, and so the dipole, are those of its partly filled plane, and may be far from a real surface's. So may the line-up, where the crystals hardly bond.", "The joined cell has rearranged, moving an atom of Cd in CdTe by 1.3 Å, and another search could end elsewhere.", "Alone, the slab of CdTe has rearranged, moving an atom of Cd by 1.5 Å, much as in the joined cell. Its bare levels are that slab's, and the work is measured against it.", "The comparison with measurements had no search of the whole zone, and took every spin–orbit shift from r²SCAN, so it doesn't test how the edges of BiOI are found here."], "why_null": "Values of other_endings, valence_offset_eV, conduction_offset_eV, interface_dipole_eV and alignment that aren't known to be sound are left out."}, "run_times": ["structure search with the learned potential PET-MAD and D3 (116 atoms): 168 s on 16 vCPUs (Intel Xeon).", "r²SCAN+rVV10 potentials and edges of a bulk crystal in our DFT code, 2 runs (2 to 6 atoms): 4 to 7 s each on 16 vCPUs (AMD EPYC).", "HSE06 band edges of a bulk crystal in our DFT code, 2 runs (2 to 6 atoms): 9 s each on 16 vCPUs (AMD EPYC, Intel Xeon).", "r²SCAN+rVV10 relaxation of a slab in our DFT code, 5 runs (56 to 116 atoms): 26 to 345 s each on 16 vCPUs (AMD EPYC, Intel Xeon).", "r²SCAN+rVV10 single point of a slab in our DFT code, 5 runs (56 to 116 atoms): 25 to 142 s each on 16 vCPUs (AMD EPYC).", "HSE06 band edges of CdTe, at listed points and over the zone, in our DFT code (2 atoms): 10 s on 16 vCPUs (AMD EPYC).", "HSE06 band edges of BiOI, at listed points and over the zone, in our DFT code (6 atoms): 17 s on 16 vCPUs (Intel Xeon).", "HSE06 band edges of BiOI over the zone, without and with spin–orbit coupling, each started from r²SCAN, in our DFT code (6 atoms): 41 s on 16 vCPUs (Intel Xeon)."]}